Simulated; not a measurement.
{"series": "Grain boundaries in Ge (diamond): symmetric tilt about [11-2]", "what_changes": "the tilt angle, which is 0° on (1-10)", "about": "These values are gathered from the members' own records, and the series may have further members that aren't given here. A pair of members is compared in the methods that have both. The methods disagree on it if two put it in opposite orders, each by more than any stated margin, and it's otherwise too close to tell if one is within that margin. Signs are counted likewise. A percentage is null where the mean size is within the margin. Agreement between methods doesn't show that they're right.", "quantities": [{"quantity": "the boundary's energy, in J/m²", "methods_and_checks": [{"for": ["23.1°, Σ75 (7-51)[11-2] symmetric tilt boundary", "44.4°, Σ21 (4-21)[11-2] symmetric tilt boundary", "63.0°, Σ11 (113)[1-10] symmetric tilt boundary", "78.5°, Σ15 (5-12)[11-2] symmetric tilt boundary", "85.1°, Σ59 (7-13)[11-2] symmetric tilt boundary", "122.9°, Σ35 (513)[11-2] symmetric tilt boundary", "135.6°, Σ7 (321)[-111] symmetric tilt boundary", "143.8°, Σ83 (735)[11-2] symmetric tilt boundary", "149.6°, Σ29 (423)[11-2] symmetric tilt boundary"], "about": "DFT at 0 K in the DFT code, on the lowest form that a search with potentials found, but for any that was set aside. r²SCAN relaxed it, and HSE06 and PBEsol are single points, scaled to their own bulk volumes. The parted faces keep the boundary's repeat, with no larger reconstruction, and may keep part of the boundary. A larger repeat or a further search may find a weaker cut. Our energies of semiconductors' boundaries have no lab check, as we found no usable measurement in Si or Ge."}, {"for": ["101.5°, Σ5 (210)[001] symmetric tilt boundary", "180°, Σ3 (111)[1-10] symmetric tilt boundary"], "about": "DFT at 0 K in the DFT code, on the lowest form that a search with potentials found, but for any that was set aside. r²SCAN relaxed it, and HSE06 and PBEsol are single points, scaled to their own bulk volumes. The parted faces keep the boundary's repeat, or a small multiple of it, with no larger reconstruction, and may keep part of the boundary. A larger repeat or a further search may find a weaker cut. Our energies of semiconductors' boundaries have no lab check, as we found no usable measurement in Si or Ge."}], "members": [{"member": "23.1°, Σ75 (7-51)[11-2] symmetric tilt boundary", "r²SCAN": 0.421, "HSE06": 0.42, "PBEsol": 0.357}, {"member": "44.4°, Σ21 (4-21)[11-2] symmetric tilt boundary", "r²SCAN": 0.66, "HSE06": 0.643, "PBEsol": 0.567}, {"member": "63.0°, Σ11 (113)[1-10] symmetric tilt boundary", "r²SCAN": 0.406, "HSE06": 0.378, "PBEsol": 0.345}, {"member": "78.5°, Σ15 (5-12)[11-2] symmetric tilt boundary", "note": "The grains are distorted even in their middles (an atom's neighbours lie up to 0.19 Å from their places), so the two boundaries interact. ", "r²SCAN": 0.682, "HSE06": 0.679, "PBEsol": 0.585}, {"member": "85.1°, Σ59 (7-13)[11-2] symmetric tilt boundary", "r²SCAN": 0.643, "HSE06": 0.634, "PBEsol": 0.542}, {"member": "101.5°, Σ5 (210)[001] symmetric tilt boundary", "r²SCAN": 0.364, "HSE06": 0.347, "PBEsol": 0.299}, {"member": "122.9°, Σ35 (513)[11-2] symmetric tilt boundary", "r²SCAN": 0.385, "HSE06": 0.377, "PBEsol": 0.323}, {"member": "135.6°, Σ7 (321)[-111] symmetric tilt boundary", "r²SCAN": 0.624, "HSE06": 0.613, "PBEsol": 0.535}, {"member": "143.8°, Σ83 (735)[11-2] symmetric tilt boundary", "note": "The grains are distorted even in their middles (an atom's neighbours lie up to 0.13 Å from their places), so the two boundaries interact. ", "r²SCAN": 0.789, "HSE06": 0.792, "PBEsol": 0.663}, {"member": "149.6°, Σ29 (423)[11-2] symmetric tilt boundary", "note": "Few or none of the search's random starts led straight to this form, so a lower one may well exist. With all its atoms free, the cleaved cell's thin grains or its second boundary changed, and r²SCAN's work of separation was 1.75 J/m². So the half of it around that boundary was held, which can leave the work a few per cent high. The grains are distorted even in their middles (an atom's neighbours lie up to 0.17 Å from their places), so the two boundaries interact. ", "r²SCAN": 0.682, "HSE06": 0.692, "PBEsol": 0.574}, {"member": "180°, Σ3 (111)[1-10] symmetric tilt boundary", "note": "On average its cut runs about 3 Å to one side of the boundary's plane, so one face may keep most or all of the boundary.", "r²SCAN": 0.034, "HSE06": 0.036, "PBEsol": 0.029}], "agreement": {"margin": 0.02, "all methods": {"on_each_member's_sign": {"agree": 11, "disagree": 0}, "on_each_pair's_order": {"agree": 48, "disagree": 0, "too_close_to_tell": 7}}, "HSE06 against r²SCAN": {"on_each_member's_sign": {"agree": 11, "disagree": 0}, "on_each_pair's_order": {"agree": 50, "disagree": 0, "too_close_to_tell": 5}, "mean_difference": -0.00718, "mean_absolute_difference_as_percent_of_the_mean_size": 1.9, "mean_absolute_difference_in_changes_between_members_as_percent_of_their_mean_size": 5.3}, "PBEsol against r²SCAN": {"on_each_member's_sign": {"agree": 11, "disagree": 0}, "on_each_pair's_order": {"agree": 49, "disagree": 0, "too_close_to_tell": 6}, "mean_difference": -0.0792, "mean_absolute_difference_as_percent_of_the_mean_size": 15.3, "mean_absolute_difference_in_changes_between_members_as_percent_of_their_mean_size": 15.1}}}, {"quantity": "the work of separation, in J/m²", "methods_and_checks": [{"for": ["23.1°, Σ75 (7-51)[11-2] symmetric tilt boundary", "44.4°, Σ21 (4-21)[11-2] symmetric tilt boundary", "63.0°, Σ11 (113)[1-10] symmetric tilt boundary", "78.5°, Σ15 (5-12)[11-2] symmetric tilt boundary", "85.1°, Σ59 (7-13)[11-2] symmetric tilt boundary", "122.9°, Σ35 (513)[11-2] symmetric tilt boundary", "135.6°, Σ7 (321)[-111] symmetric tilt boundary", "143.8°, Σ83 (735)[11-2] symmetric tilt boundary", "149.6°, Σ29 (423)[11-2] symmetric tilt boundary"], "about": "DFT at 0 K in the DFT code, on the lowest form that a search with potentials found, but for any that was set aside. r²SCAN relaxed it, and HSE06 and PBEsol are single points, scaled to their own bulk volumes. The parted faces keep the boundary's repeat, with no larger reconstruction, and may keep part of the boundary. A larger repeat or a further search may find a weaker cut. Our energies of semiconductors' boundaries have no lab check, as we found no usable measurement in Si or Ge."}, {"for": ["101.5°, Σ5 (210)[001] symmetric tilt boundary", "180°, Σ3 (111)[1-10] symmetric tilt boundary"], "about": "DFT at 0 K in the DFT code, on the lowest form that a search with potentials found, but for any that was set aside. r²SCAN relaxed it, and HSE06 and PBEsol are single points, scaled to their own bulk volumes. The parted faces keep the boundary's repeat, or a small multiple of it, with no larger reconstruction, and may keep part of the boundary. A larger repeat or a further search may find a weaker cut. Our energies of semiconductors' boundaries have no lab check, as we found no usable measurement in Si or Ge."}], "members": [{"member": "23.1°, Σ75 (7-51)[11-2] symmetric tilt boundary", "r²SCAN": 2.01, "HSE06": 2.0, "PBEsol": 1.88}, {"member": "44.4°, Σ21 (4-21)[11-2] symmetric tilt boundary", "r²SCAN": 1.7, "HSE06": 1.66, "PBEsol": 1.58}, {"member": "63.0°, Σ11 (113)[1-10] symmetric tilt boundary", "r²SCAN": 2.06, "HSE06": 2.04, "PBEsol": 1.89}, {"member": "78.5°, Σ15 (5-12)[11-2] symmetric tilt boundary", "note": "The grains are distorted even in their middles (an atom's neighbours lie up to 0.19 Å from their places), so the two boundaries interact. ", "r²SCAN": 1.6, "HSE06": 1.56, "PBEsol": 1.49}, {"member": "85.1°, Σ59 (7-13)[11-2] symmetric tilt boundary", "r²SCAN": 1.71, "HSE06": 1.73, "PBEsol": 1.58}, {"member": "101.5°, Σ5 (210)[001] symmetric tilt boundary", "r²SCAN": 1.96, "HSE06": 1.94, "PBEsol": 1.79}, {"member": "122.9°, Σ35 (513)[11-2] symmetric tilt boundary", "r²SCAN": 2.13, "HSE06": 2.11, "PBEsol": 1.99}, {"member": "135.6°, Σ7 (321)[-111] symmetric tilt boundary", "r²SCAN": 1.81, "HSE06": 1.78, "PBEsol": 1.68}, {"member": "143.8°, Σ83 (735)[11-2] symmetric tilt boundary", "note": "The grains are distorted even in their middles (an atom's neighbours lie up to 0.13 Å from their places), so the two boundaries interact. ", "r²SCAN": 1.63, "HSE06": 1.57, "PBEsol": 1.53}, {"member": "149.6°, Σ29 (423)[11-2] symmetric tilt boundary", "note": "Few or none of the search's random starts led straight to this form, so a lower one may well exist. With all its atoms free, the cleaved cell's thin grains or its second boundary changed, and r²SCAN's work of separation was 1.75 J/m². So the half of it around that boundary was held, which can leave the work a few per cent high. The grains are distorted even in their middles (an atom's neighbours lie up to 0.17 Å from their places), so the two boundaries interact. ", "r²SCAN": 1.76, "HSE06": 1.74, "PBEsol": 1.62}, {"member": "180°, Σ3 (111)[1-10] symmetric tilt boundary", "note": "On average its cut runs about 3 Å to one side of the boundary's plane, so one face may keep most or all of the boundary.", "r²SCAN": 2.27, "HSE06": 2.16, "PBEsol": 2.06}], "agreement": {"margin": 0.04, "all methods": {"on_each_member's_sign": {"agree": 11, "disagree": 0}, "on_each_pair's_order": {"agree": 49, "disagree": 0, "too_close_to_tell": 6}}, "HSE06 against r²SCAN": {"on_each_member's_sign": {"agree": 11, "disagree": 0}, "on_each_pair's_order": {"agree": 50, "disagree": 0, "too_close_to_tell": 5}, "mean_difference": -0.0318, "mean_absolute_difference_as_percent_of_the_mean_size": 1.9, "mean_absolute_difference_in_changes_between_members_as_percent_of_their_mean_size": 13.3}, "PBEsol against r²SCAN": {"on_each_member's_sign": {"agree": 11, "disagree": 0}, "on_each_pair's_order": {"agree": 50, "disagree": 0, "too_close_to_tell": 5}, "mean_difference": -0.141, "mean_absolute_difference_as_percent_of_the_mean_size": 7.5, "mean_absolute_difference_in_changes_between_members_as_percent_of_their_mean_size": 13.4}}}, {"quantity": "the excess volume, in Å³/Å²", "methods_and_checks": [{"for": ["23.1°, Σ75 (7-51)[11-2] symmetric tilt boundary", "44.4°, Σ21 (4-21)[11-2] symmetric tilt boundary", "63.0°, Σ11 (113)[1-10] symmetric tilt boundary", "78.5°, Σ15 (5-12)[11-2] symmetric tilt boundary", "85.1°, Σ59 (7-13)[11-2] symmetric tilt boundary", "122.9°, Σ35 (513)[11-2] symmetric tilt boundary", "135.6°, Σ7 (321)[-111] symmetric tilt boundary", "143.8°, Σ83 (735)[11-2] symmetric tilt boundary", "149.6°, Σ29 (423)[11-2] symmetric tilt boundary"], "about": "DFT at 0 K in the DFT code, on the lowest form that a search with potentials found, but for any that was set aside. r²SCAN relaxed it, and HSE06 and PBEsol are single points, scaled to their own bulk volumes. The parted faces keep the boundary's repeat, with no larger reconstruction, and may keep part of the boundary. A larger repeat or a further search may find a weaker cut. Our energies of semiconductors' boundaries have no lab check, as we found no usable measurement in Si or Ge."}, {"for": ["101.5°, Σ5 (210)[001] symmetric tilt boundary", "180°, Σ3 (111)[1-10] symmetric tilt boundary"], "about": "DFT at 0 K in the DFT code, on the lowest form that a search with potentials found, but for any that was set aside. r²SCAN relaxed it, and HSE06 and PBEsol are single points, scaled to their own bulk volumes. The parted faces keep the boundary's repeat, or a small multiple of it, with no larger reconstruction, and may keep part of the boundary. A larger repeat or a further search may find a weaker cut. Our energies of semiconductors' boundaries have no lab check, as we found no usable measurement in Si or Ge."}], "members": [{"member": "23.1°, Σ75 (7-51)[11-2] symmetric tilt boundary", "r²SCAN": 0.07}, {"member": "44.4°, Σ21 (4-21)[11-2] symmetric tilt boundary", "r²SCAN": 0.24}, {"member": "63.0°, Σ11 (113)[1-10] symmetric tilt boundary", "r²SCAN": 0.55}, {"member": "78.5°, Σ15 (5-12)[11-2] symmetric tilt boundary", "note": "The grains are distorted even in their middles (an atom's neighbours lie up to 0.19 Å from their places), so the two boundaries interact. ", "r²SCAN": 0.24}, {"member": "85.1°, Σ59 (7-13)[11-2] symmetric tilt boundary", "r²SCAN": 0.07}, {"member": "101.5°, Σ5 (210)[001] symmetric tilt boundary", "r²SCAN": 0.04}, {"member": "122.9°, Σ35 (513)[11-2] symmetric tilt boundary", "r²SCAN": 0.11}, {"member": "135.6°, Σ7 (321)[-111] symmetric tilt boundary", "r²SCAN": 0.08}, {"member": "143.8°, Σ83 (735)[11-2] symmetric tilt boundary", "note": "The grains are distorted even in their middles (an atom's neighbours lie up to 0.13 Å from their places), so the two boundaries interact. ", "r²SCAN": 0.1}, {"member": "149.6°, Σ29 (423)[11-2] symmetric tilt boundary", "note": "Few or none of the search's random starts led straight to this form, so a lower one may well exist. With all its atoms free, the cleaved cell's thin grains or its second boundary changed, and r²SCAN's work of separation was 1.75 J/m². So the half of it around that boundary was held, which can leave the work a few per cent high. The grains are distorted even in their middles (an atom's neighbours lie up to 0.17 Å from their places), so the two boundaries interact. ", "r²SCAN": 0.12}, {"member": "180°, Σ3 (111)[1-10] symmetric tilt boundary", "note": "On average its cut runs about 3 Å to one side of the boundary's plane, so one face may keep most or all of the boundary.", "r²SCAN": 0.01}]}]}